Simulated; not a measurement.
{"formula": "Cs2EuP2O7", "space_group": "C2/c", "property": "effective masses", "method": {"name": "r²SCAN without spin–orbit coupling or phonons, as the bare bands' conductivity masses, averaged over each edge's carriers at 300 K", "program": "The DFT code and BoltzTraP2 26.3.1", "known_error": "We have no test on magnets or on bands as narrow as its holes', whose masses depend strongly on the functional, and whose real carriers often hop as small polarons."}, "notes": ["A carrier's mass is the harmonic mean over directions.", "The distance to the next band is the least at one k-point, among the states within 0.1 eV of the edge.", "A density-of-states mass is that of one band with both spins which would hold as many carriers.", "Spin–orbit coupling on its heavy atoms can change the masses markedly.", "The moments are held in their order, which a real crystal may have lost at 300 K. Another order, even of nearly the same energy, can halve or double a heavy mass.", "Values are capped at 50 mₑ. A heavier mass is only rough, and the interpolation's noise can make it far too light.", "r²SCAN puts europium's filled 4f states too high, so the holes here may be theirs where a real crystal's aren't.", "Coordinates of k are in the reciprocal axes of the conventional cell.", "The remaining notes are on the crystal's structure and ground state.", "r²SCAN can make the volume of a compound of divalent Eu 5% too small.", "r²SCAN puts europium's filled 4f states too high, so the real gap may be much wider than r²SCAN's.", "r²SCAN can choose the wrong magnetic order, or give one to a crystal that really has none."], "caution": "Some of these results are doubtful; see the notes after them.", "values": {"electron_mass_mₑ": 0.49, "electron_masses_by_direction_mₑ": {"at 14° from the normal to the ab plane": 0.43, "at 14° from a": 0.5, "along b": 0.54}, "electron_density_of_states_mass_mₑ": 0.3, "effective_density_of_conduction_states_at_300_K_per_cm3": 4.2e+18, "conduction_bottom_at": "Γ", "distance_to_the_next_conduction_band_of_its_spin_eV": 0.71, "distance_to_the_conduction_bottom_of_the_other_spin_eV": 0.18, "hole_mass_mₑ": "over 50", "hole_masses_by_direction_mₑ": {"along a": "over 50", "along b": "over 50", "normal to the ab plane": "over 50"}, "hole_density_of_states_mass_mₑ": 36, "effective_density_of_valence_states_at_300_K_per_cm3": 5.4e+21, "valence_top_at": "zone-boundary point k = (1, 0, 0)", "distance_to_the_next_valence_band_of_its_spin_eV": 0.0, "distance_to_the_valence_top_of_the_other_spin_eV": "over 3"}, "structure": {"cell": {"a": 10.578, "b": 6.079, "c": 13.505, "beta": 106.43}, "sites": [["Cs", "8f", 0.144, 0.2265, 0.6665], ["Eu", "4c", 0.25, 0.25, 0], ["P", "8f", 0.0352, 0.2679, 0.3677], ["O", "4e", 0, 0.172, 0.25], ["O", "8f", 0.0975, 0.2903, 0.1098], ["O", "8f", 0.1059, 0.4868, 0.37], ["O", "8f", 0.121, 0.0854, 0.4284]], "relaxed_in": "r²SCAN", "starting_structure": "a guess, made by putting other elements into another crystal's structure, and relaxing or resizing it with learned potentials"}, "ground_state": {"method": "r²SCAN", "program": "dft", "energy_above_hull_meV_per_atom": 0, "magnetic_order": "ferromagnetic", "kind_of_order_is_decided_in_this_method": false}, "notes_on_the_results": {"notes": ["The valence band comes within 0.02 eV of its top at Γ too.", "Holes, whose edge lies at the zone-boundary point k = (1, 0, 0): 300 mₑ along a, 550 along b and 1900 normal to the ab plane, with a harmonic mean of 530. Their band comes within 0.02 eV of that edge at Γ, where the gap counts as direct. Their density-of-states mass, that of one band with both spins which would hold as many carriers as all their valleys do, is 35.7 mₑ. Two bands of one spin meet at the edge, to within 5 meV. The other spin's edge lies about 4.81 eV lower.", "The gap of these bands, 0.79 eV, is well under HSE06's, 2.90, so their edges may be other states than the real ones, or have other shapes.", "A check of the slopes at some points suggests that the interpolation makes the holes about 10% too heavy.", "The remaining notes are on the crystal's structure and ground state.", "Learned potentials relaxed some other structures of this formula and put them higher, and DFT didn't calculate them, so one may still be lower.", "The magnetic order is undecided, since the lowest states are too close to rank with confidence.", "The gap depends on the order: in r²SCAN and on the same k-points, another state, with opposed spins and no net moment, has a gap that is 0.07 eV wider."]}, "run_times": {"this_property": ["r²SCAN single point with band energies, 6 runs (24 atoms, 120 k-points, spin-polarised): from 42 s (bands at 43 k-points) to 3.0 min (bands at 320 k-points) on 16 vCPUs (Intel Xeon), summing to 7.8 min.", "BoltzTraP2, band interpolation and Boltzmann transport (24 atoms, 17 bands, 259 irreducible k-points): 18 s on 4 vCPUs (AMD EPYC).", "Together these used 2.1 vCPU-hours."]}}